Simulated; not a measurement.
{"reaction": "Al(CH3CH(CH3)O)(CH3)2 + cyclo[OSiH2OSiH2OSiH2] → Al(OSiH2OSiH2OSiH2CH3)(CH3CH(CH3)O)(CH3)", "site": "cyclo[OSiH2OSiH2OSiH2] stands for a siloxane ring of three Si. The surface is silica.", "what": "Exchange, which opens the ring. It breaks Al–C and Si–O, and makes Al–O and Si–C.", "abbreviations": {"CH3CH(CH3)O": "isopropoxide"}, "about": "In area-selective deposition, unwanted growth often starts at a few sites or flaws of the surface that should stay bare. This is one first reaction at such a site, of a precursor, a fragment of one, an inhibitor, a co-reactant or a by-product. The second reactant is a small molecule that stands for one site of a surface, and its other groups only cap the bonds that would go on into the solid. It's free in the gas, so it lacks the solid's stiffness, crowding and neighbouring sites, and a cap that bends round and binds can set a value or a trend. Each molecule is taken as a monomer, though some dimerise, as many of Al's do. The entropies and rates are those of two free molecules, so they don't give a chance of sticking to a surface. The reaction was listed by rule, so the same pair may react faster in another way, and its molecules may never have been made. A complex may be held by a cap, and needn't be the lowest. Formulas show which atoms were joined at the start, and no multiple bonds.", "method": {"program": "PySCF 2.15.1, in Gaussian basis sets with density fitting. Elements beyond Kr have scalar-relativistic core potentials, and lighter ones no relativity.", "search": "The learned potential OrbMol-v2 searched each molecule's shapes, conformers and spins. It sought the path from random guesses with the bonds half made, and by drawing the free molecules together, and followed each saddle down on both sides. Isomers of one complex are taken to interconvert freely.", "structures": "The lowest few forms of each molecule and the lowest path's saddles were relaxed in ωB97X-D3(BJ), in def2-TZVP with def2-SVP on C and H. So were that path's intermediates, and the reactants' complex and the deepest one where the potential binds them by over 34 kJ/mol, in one whole spin. That functional also gave the harmonic vibrations (by finite differences), the dipoles, the Mayer bond orders and the Hirshfeld charges, whose free atoms are spherical, spin-restricted Hartree–Fock ones.", "energies": "Single points on those structures in def2-TZVPD, with no counterpoise correction. ωB97M-V is the main method, and each molecule has the spin that is lowest in it. Open shells are unrestricted, and so is a singlet saddle, pair's complex or molecule with a partly filled d shell, where ωB97X-D3(BJ) finds that lower. Those states were tested for stability only in that functional, from which the others start. The d⁰ molecules of Cr, Ru and Os were tested too, unless a doubt says otherwise, but are taken as open shells only where all four functionals prefer that by 8 kJ/mol or more, since exact exchange favours it. Other singlet molecules are restricted and untested. r²SCAN has no exact exchange, and usually puts barriers too low. Spin–orbit coupling is left out, but for the levels of free O, OH and halogen atoms, which are from separate first-order PBE0 runs in our DFT code.", "thermal_terms": "Ideal gases at 1 bar, of rigid rotors with unscaled harmonic vibrations, each in one conformer. The entropy of modes under about 100 cm⁻¹ is damped by Grimme's formula. All the methods share these terms.", "rates": "Transition-state theory from the free reactants over each saddle, with Eckart's tunnelling. That is in series with their meeting, as hard spheres 5 Å across, and with the products' parting, by detailed balance with such a meeting (or for a single product, with its falling apart at kT/h). They're forward rates, in the limit of high pressure, with any complex in a steady state. An error of 10 kJ/mol changes one eightfold at 300 °C. The shared entropies' error can be tenfold too, and isn't in the spread."}, "known_errors": ["Against measurements on small molecules, ωB97M-V missed three of our five marks. Its reaction enthalpies are off by 7 kJ/mol on average (8%) in 27 cases with no transition metal, which passed, and by 20 (24%) in 14 with one, which missed. Its 16 rates of abstraction are off threefold on average, which passed. Its 12 other rates are off twentyfold, and their changes between like cases by 106%, which missed. The worst are its only two of transition metals: Ti(NMe2)4 with NH3 is ten million times too slow, for no known reason, and Fe(CO)4 with H2, which changes spin, 20,000 times too fast. Its 20 activation energies are off by 7 kJ/mol (42%), which missed. In that order CCSD(T), which lacks that Ti case, is off by 6%, 16%, elevenfold, eightfold and 21%. Four more cases have no calculated rate. Nearly all the rates are of silanes and germanes, and none is of Mo, W, Ru, Rh or Ir, nor of an exchange between centres, a silylation, an addition to an oxo or a transfer of O.", "In 47 random cases with a rate, most of them small, a separate search from other random starts gave one over ten times higher in 1 (2%), by 300,000 times, and over ten times lower in 2.", "DFT refines only the potential's lowest saddle for a stage, unless that fails. ", "No site's model was checked against a measurement on a surface. So a small difference between two sites may be chance."], "molecules": {"Al(CH3CH(CH3)O)(CH3)2": {"spin": "singlet", "reacting_bonds": ["Al–C 1.95 Å, order 1.08"], "charges_e": ["Al +0.61"], "dipole_D": 0.99, "symmetry_number": 1}, "cyclo[OSiH2OSiH2OSiH2]": {"spin": "singlet", "reacting_bonds": ["Si–O 1.64 Å, order 1.11"], "charges_e": ["Si +0.51"], "dipole_D": 0.0, "symmetry_number": 6}, "Al(OSiH2OSiH2OSiH2CH3)(CH3CH(CH3)O)(CH3)": {"spin": "singlet", "reacting_bonds": ["Al–O 1.73 Å, order 1.00", "Si–C 1.85 Å, order 1.17"], "charges_e": ["Al +0.53", "Si +0.42"], "dipole_D": 2.87, "symmetry_number": 1}}, "the_parted_bond_in_the_product": "Al–C 3.97 Å, order 0.00", "reaction_enthalpy_at_298_K_kJ_mol": {"ωB97M-V": -131.2, "PW6B95-D3(BJ)": -130.8, "PBE0-D3(BJ)": -132.2, "r²SCAN-D4": -134.0, "range": "3.2 kJ/mol, 2% of their mean size", "signs": "agree"}, "of_which_zero_point_kJ_mol": 7.7, "reaction_entropy_at_298_K_J_mol_K": -194.2, "ωB97M-V_reaction_free_energy_at_1_bar_kJ_mol": {"100 °C": -58.6, "200 °C": -39.2, "300 °C": -20.0, "400 °C": -0.9}, "paths": [{"whole_spin": "singlet", "tries": 208, "path": "The lowest found. A lower one may exist.", "stages": [{"saddle_between": "the reactants' complex and the product, by descents on the potential, whose saddle is like this one", "imaginary_mode_cm-1": "173i", "enthalpy_over_the_free_reactants_at_298_K_kJ_mol": {"ωB97M-V": 26.6, "PW6B95-D3(BJ)": 20.2, "PBE0-D3(BJ)": 17.9, "r²SCAN-D4": 20.0, "range": "8.7 kJ/mol, 41% of their mean size", "signs": "agree"}, "of_which_zero_point_kJ_mol": 8.2, "entropy_at_298_K_J_mol_K": -211.9, "parting": ["Al–C 2.13 Å, order 0.54", "Si–O 1.87 Å, order 0.60"], "forming": ["Al–O 1.80 Å, order 0.68", "Si–C 2.13 Å, order 0.68"], "other_bonds_between_the_two": ["Al–Si 2.83 Å, order 0.13"], "charge_on_the_first_reactants_atoms_e": 0.08, "structure_Å": "Al 0.00 0.00 0.00; C 0.61 0.50 1.98; H 0.67 -0.60 1.78; H 1.65 0.84 2.06; H 0.17 0.50 2.99; C 1.59 -0.03 -1.10; H 1.33 -0.11 -2.17; H 2.20 0.88 -0.98; H 2.24 -0.90 -0.86; C -3.41 -1.81 -0.31; H -3.49 -1.04 -1.10; H -3.17 -2.77 -0.79; H -4.39 -1.90 0.19; C -2.31 -1.44 0.69; H -2.58 -0.47 1.15; C -2.18 -2.48 1.80; H -1.39 -2.18 2.51; H -3.12 -2.59 2.35; H -1.90 -3.46 1.37; O -1.08 -1.32 0.00; O -2.00 3.59 -1.34; Si -2.18 2.00 -1.08; H -2.02 1.22 -2.33; H -3.47 1.72 -0.42; O -0.95 1.53 -0.06; Si -0.52 2.27 1.60; H 0.39 2.76 2.68; H -1.82 1.93 2.23; O -0.57 3.79 0.89; Si -1.10 4.61 -0.41; H 0.05 5.09 -1.22; H -1.96 5.74 0.01"}], "lowest_complexes_found": [{"what": "the reactants' complex", "enthalpy_over_the_free_reactants_at_298_K_kJ_mol": {"ωB97M-V": -96.2, "PW6B95-D3(BJ)": -98.0, "PBE0-D3(BJ)": -97.9, "r²SCAN-D4": -95.8, "range": "2.2 kJ/mol, 2% of their mean size", "signs": "agree"}, "entropy_at_298_K_J_mol_K": -199.7, "parting": ["Al–C 1.95 Å, order 1.15", "Si–O 1.68 Å, order 0.96"], "forming": ["Al–O 1.89 Å, order 0.55", "Si–C 3.88 Å, order 0.00"], "other_bonds_between_the_two": ["O–Si 1.92 Å, order 0.54"], "charge_on_the_first_reactants_atoms_e": 0.05}]}], "rates": {"°C": [100, 200, 300, 400], "log10_rate_constant_cm3_per_molecule_and_s": {"ωB97M-V": [-21.2, -20.2, -19.6, -19.0], "PW6B95-D3(BJ)": [-20.3, -19.5, -19.0, -18.6], "PBE0-D3(BJ)": [-20.0, -19.3, -18.8, -18.4], "r²SCAN-D4": [-20.3, -19.5, -18.9, -18.5], "range": [1.2, 0.9, 0.8, 0.6]}, "ωB97M-V_log10_chance_per_collision": [-11.6, -10.7, -10.1, -9.6], "ωB97M-V_limited_at_300_°C_by": "a saddle", "ωB97M-V_tunnelling_factor_at_the_highest_saddle": [1.0, 1.0, 1.0, 1.0]}, "doubts": ["Some of these results are doubtful; see the notes after them."], "notes_on_the_results": {"doubts": ["In the product the new group has bent back and binds the metal again (Al–O 1.94 Å, order 0.51), which lowers its enthalpy and entropy. A surface may not allow that, unless it's by a neighbouring group of the site itself."]}, "run_times": ["search over shapes, conformers and spins, with the learned potential OrbMol-v2, 2 runs (12 to 20 atoms): 23 to 70 s each on 4 vCPUs (AMD EPYC, Intel Xeon).", "ωB97X-D3(BJ) relaxations and vibrations, and single points in four functionals, in PySCF, 2 runs (12 to 20 atoms): 376 to 726 s each on 8 vCPUs (AMD EPYC).", "search over shapes, conformers and spins, with the learned potential OrbMol-v2 (32 atoms): 283 s on 16 vCPUs (AMD EPYC).", "ωB97X-D3(BJ) relaxations and vibrations, and single points in four functionals, in PySCF (32 atoms): 3,359 s on 32 vCPUs (Intel Xeon).", "search for a reaction's path, with the learned potential OrbMol-v2, 2 runs (32 atoms): 1,711 to 1,925 s each on 16 vCPUs (AMD EPYC).", "ωB97X-D3(BJ) saddle search and vibrations, and single points in four functionals, in PySCF (32 atoms): 2,593 s on 32 vCPUs (Intel Xeon).", "ωB97X-D3(BJ) relaxation of a complex, its vibrations, and single points in four functionals, in PySCF (32 atoms): 3,159 s on 32 vCPUs (AMD EPYC)."]}